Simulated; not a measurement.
{"material": "Pm-3m TiTc(100) on I-4 ZnAl₂Te₄(100)", "family": "metals on semiconductors and insulators", "design": {"substrate": "ZnAl2Te4", "film": "TiTc", "fit": 1}, "method": "One abrupt interface between two stoichiometric slabs in vacuum, at 0 K, with the film strained to the substrate. Indices are on the axes of each space group's standard setting. Each crystal was relaxed beforehand in r²SCAN+rVV10 in VASP. The learned potential PET-MAD ranked its faces and endings, and with D3 chose the arrangement, and but for magnetic metals and some other magnets set the film's thinning and inner displacements and each slab's far face, which DFT holds as they are. r²SCAN+rVV10 in our DFT code (PAW, 480 eV, dipole correction) relaxed up to 6 Å on each side of the interface, and the same atoms of each slab alone, for up to three pairs of endings. The values are those of the pair with the highest work of separation less the cost of its two cuts, which is the potential's less what the bare slabs gain in DFT. Band edges are those of the unstrained bulk crystals in HSE06, plus any spin–orbit shift from r²SCAN in VASP, lined up by the atoms' potentials in each slab's middle, and followed to the interface along any field there.", "check_against_measurements": {"summary": "The barriers were compared with published measurements on 249 pairs, whatever face was measured and with a pair's two barriers related by its measured gap, and were 0.45 eV off for electrons and 0.53 for holes (root mean square), with the largest misses on wide gaps. Their differences between two substrates under one metal beat predicting none, though for electrons only narrowly without the gaps of over 5 eV, but those between two metals on one substrate didn't: they were 0.44 eV off against 0.38, though 70% of those measured at 0.2 eV or more had the right sign. The works were compared with those of 62 pairs, mostly from liquid drops on ceramics or glass and then raised by 28% (the median by which the solid metals' calculated surface energies exceed their liquids' measured surface tensions), and were 0.76 J/m² too high on average, most of all on nitrides, SiC and diamond, and their differences were worse than predicting none (1.04 against 0.54 J/m²). The dipole is unchecked. Where two metals' barriers were calculated to differ by 0.65 eV or more, the measured difference was typically a third of that, so a ranking of metals is the calculation's, and may not hold in real contacts. The 25 electron barriers that were calculated at 0.6 eV or less, with 1.5 eV or more for holes, were 0.5 eV too low on average. About a fifth of the library was added after this comparison: most of its magnets, ordered alloys and semimetals, every crystal of over 24 atoms, and those with Pr, Nd or a noble gas. Eleven electron barriers with those metals, seven of them Cr's, were then 0.77 eV off, or 0.43 without Cr on BN, which was 2.2 eV too low. Three more were stopped unfinished.", "properties": {"electron barrier": {"bar": "missed, with an error in a change of substrate of 0.63 eV, against a bar of 0.40 and 1.31 for predicting no change", "least_change_taken_as_resolved": "0.65 eV"}, "hole barrier": {"bar": "missed, with an error in a change of substrate of 0.80 eV, against a bar of 0.40 and 1.71 for predicting no change", "least_change_taken_as_resolved": "0.8 eV"}}, "failed": {"a barrier's change between two metals on one substrate": "an error of 0.44 eV, against a bar of 0.40 and 0.38 for predicting no change", "work of separation": "an error in a change of 1.04 J/m², against a bar of 0.45 and 0.54 for predicting no change"}}, "known_limit": "Against measurements of liquid metals on crystals with a gap, this method's works of separation did worse than predicting no change. They are those of ideal, clean faces, and can be many times the measured ones, above all on diamond, SiC and nitrides. Our DFT code often warns that a k-mesh, which is shifted off Γ, lacks the crystal's symmetry. For 107 bulk crystals with that warning, the HSE06 gaps were within 0.1 eV of VASP's. Its effect on the slabs is untested.", "warnings": ["Nothing tests how far the two crystals would react in time, or whether this interface could be grown. Other faces, endings or oxygen contents can give very different values."], "caution": "Some of these results are doubtful; see the notes after them.", "substrate": {"formula": "ZnAl2Te4", "space_group": "I-4", "lattice_lengths_A": [6.006, 6.006, 11.836], "face": "(100)", "cells_in_the_ending": 1, "outer_planes_before_relaxing": "Te₂, ZnAl₂ at 1.6 Å (the cut goes through a plane of Te₄, and leaves it partly filled, with Te₂)", "on_the_relaxed_bare_face": "each element's outermost atom lies at a depth of 0.0 Å for Te, 1.5 Å for Al and 2.0 Å for Zn", "hse06_gap_eV": 2.2, "r2scan_rvv10_gap_without_spin_orbit_coupling_eV": 2.06, "spin_orbit_coupling_included": true, "bare_ionisation_energy_eV": 6.1, "bare_electron_affinity_eV": 3.9}, "film": {"formula": "TiTc", "space_group": "Pm-3m", "lattice_lengths_A": [3.088, 3.088, 3.088], "face": "(100)", "cells_in_the_ending": 1, "outer_planes_before_relaxing": "Tc, Ti at 1.5 Å", "on_the_relaxed_bare_face": "each element's outermost atom lies at a depth of 0.0 Å for Tc and 1.6 Å for Ti", "note": "The lattice lengths are the unstrained crystal's, and the bare levels the strained film's.", "bare_work_function_eV": 4.4}, "fit": "8 cells of TiTc(100) on 1 of ZnAl₂Te₄(100), with [010] along [010], in 71.1 Å² and 106 atoms; the film is strained by −2.8% and −4.2% in the plane and +2.6% along its normal", "values": {"electron_barrier_eV": 1.06, "hole_barrier_eV": 1.14, "work_of_separation_J_per_m2": 2.51, "shortest_distance_across_A": 2.56, "interface_dipole_eV": -0.57}, "standard_errors": {}, "definitions": {"electron_barrier_eV": "The substrate's conduction edge less the Fermi level.", "hole_barrier_eV": "The Fermi level less the substrate's valence edge.", "work_of_separation_J_per_m2": "The energy to part the interface into two relaxed slabs, with the film still strained.", "shortest_distance_across_A": "The shortest distance between an atom of the substrate and one of the film.", "interface_dipole_eV": "How far joining raises the film's levels against the substrate's, from where a common vacuum level puts them."}, "search": ["the learned potential PET-MAD, with D3's dispersion, relaxed 32 placings of 2 pairs of endings, and has a work of separation of 2.40 J/m² for this one", "ZnAl₂Te₄ ends, before relaxing and in one cell of its face, in Te₂, ZnAl₂ at 1.6 Å (the cut goes through a plane of Te₄, and leaves it partly filled, with Te₂)", "TiTc ends, before relaxing and in one cell of its face, in Tc, Ti at 1.5 Å"], "other_endings": ["in the same DFT with TiTc ending in Ti, Tc at 1.5 Å, which ranks 1.24 J/m² behind: electron barrier 1.29 eV, hole barrier 0.91 eV, dipole −1.55 eV and work of separation 1.44 J/m², with a bare work function of 3.64 eV for TiTc and Ti–Zn nearest across (its joined cell's furthest atom, of Zn, moved 1.22 Å; less sure, for a rearranged joined cell)"], "bonding": "shortest distance across 2.56 Å (Tc–Al, the film's atom first); contacts within 1.17 times their covalent radii and 0.7 Å of both atoms' shortest: Tc–Al 11.3 per nm² at 2.56–2.67 Å, Tc–Zn 5.6 per nm² at 2.65–2.80 Å, Tc–Te 16.9 per nm² at 2.68–2.95 Å, Ti–Al 2.8 per nm² at 2.92–2.94 Å, Ti–Zn 1.4 per nm² at 3.02 Å, Ti–Te 1.4 per nm² at 3.23 Å", "structure": {"cell_A": [[6.006, 0.0, 0.0], [0.0, 11.836, 0.0], [0.0, 0.0, 43.2]], "symbols": "Te Te Zn Al Al Te Te Te Te Zn Al Al Te Te Te Te Zn Al Al Te Te Te Te Zn Al Al Te Te Te Te Zn Al Al Te Te Te Te Zn Al Al Te Te Ti Tc Ti Tc Ti Tc Ti Tc Ti Tc Ti Tc Ti Tc Ti Tc Ti Tc Ti Tc Ti Tc Ti Tc Ti Tc Ti Tc Ti Tc Ti Tc Ti Tc Ti Tc Ti Tc Ti Tc Ti Tc Ti Tc Ti Tc Ti Tc Ti Tc Ti Tc Ti Tc Ti Tc Ti Tc Ti Tc Ti Tc Ti Tc", "substrate_atoms": 42, "positions_from_the_learned_potential_A": [[4.56, 7.34, 6.93], [1.44, 10.41, 7.02], [3.4, 6.43, 8.96], [2.59, 11.36, 9.03], [5.97, 8.82, 8.44], [1.43, 1.6, 10.04], [4.59, 4.35, 10.07], [4.51, 10.21, 10.26], [1.48, 7.56, 10.27], [6.0, 0.03, 11.68], [0.01, 5.9, 11.66], [3.02, 2.97, 11.67], [4.44, 7.49, 13.08], [1.59, 10.27, 13.1], [1.41, 4.35, 13.23], [4.57, 1.57, 13.25], [3.0, 5.92, 14.67], [3.0, 0.0, 14.67], [0.0, 8.88, 14.67], [1.43, 1.57, 16.08], [4.59, 4.35, 16.1], [4.42, 10.27, 16.24], [1.57, 7.49, 16.26], [0.0, 0.0, 17.67], [0.0, 5.92, 17.67], [3.0, 2.96, 17.67], [4.44, 7.49, 19.08], [1.59, 10.27, 19.1], [1.41, 4.35, 19.24], [4.57, 1.57, 19.26], [2.81, 6.03, 20.68], [3.07, 11.74, 20.7], [0.06, 8.87, 20.71], [1.34, 1.47, 21.62], [4.88, 5.1, 21.85], [4.45, 10.08, 22.43], [1.56, 7.7, 22.63], [1.66, 0.92, 24.09], [4.88, 6.97, 23.94], [4.66, 4.18, 24.25], [1.69, 4.1, 23.88], [4.65, 1.21, 23.9], [4.71, 4.11, 36.27], [0.2, 2.62, 34.89], [4.7, 4.1, 33.28], [0.2, 2.62, 31.72], [4.69, 4.1, 30.15], [0.19, 2.61, 28.57], [4.68, 4.13, 27.03], [0.19, 2.61, 25.54], [4.71, 1.15, 36.27], [0.2, 11.5, 34.89], [4.7, 1.15, 33.28], [0.2, 11.5, 31.72], [4.69, 1.14, 30.14], [0.19, 11.49, 28.55], [4.69, 1.08, 27.0], [0.06, 11.06, 25.33], [4.71, 10.02, 36.27], [0.2, 8.54, 34.89], [4.7, 10.02, 33.28], [0.2, 8.54, 31.72], [4.71, 10.03, 30.16], [0.21, 8.52, 28.56], [4.71, 9.95, 27.04], [0.54, 8.64, 25.19], [4.71, 7.06, 36.27], [0.2, 5.58, 34.89], [4.7, 7.06, 33.28], [0.2, 5.58, 31.72], [4.71, 7.06, 30.15], [0.19, 5.59, 28.59], [4.7, 7.17, 26.88], [0.27, 5.64, 25.62], [1.7, 4.11, 36.27], [3.2, 2.62, 34.89], [1.7, 4.1, 33.28], [3.2, 2.62, 31.72], [1.69, 4.1, 30.17], [3.19, 2.62, 28.57], [1.69, 4.13, 27.09], [3.14, 2.61, 25.54], [1.7, 1.15, 36.27], [3.2, 11.5, 34.89], [1.7, 1.15, 33.28], [3.2, 11.5, 31.72], [1.69, 1.14, 30.13], [3.19, 11.49, 28.55], [1.67, 1.07, 26.94], [3.25, 11.14, 25.38], [1.7, 10.02, 36.27], [3.2, 8.54, 34.89], [1.7, 10.02, 33.28], [3.2, 8.54, 31.72], [1.7, 10.03, 30.16], [3.22, 8.54, 28.62], [1.74, 9.98, 27.07], [3.19, 8.84, 24.71], [1.7, 7.06, 36.27], [3.2, 5.58, 34.89], [1.7, 7.06, 33.28], [3.2, 5.58, 31.72], [1.7, 7.05, 30.16], [3.21, 5.61, 28.58], [1.75, 7.13, 26.99], [3.12, 5.76, 25.49]], "relaxed_positions_A": [[4.56, 7.34, 6.93], [1.44, 10.41, 7.02], [3.4, 6.43, 8.96], [2.59, 11.36, 9.03], [5.97, 8.82, 8.44], [1.43, 1.6, 10.04], [4.59, 4.35, 10.07], [4.51, 10.21, 10.26], [1.48, 7.56, 10.27], [6.0, 0.03, 11.68], [0.01, 5.9, 11.66], [3.02, 2.97, 11.67], [4.44, 7.49, 13.08], [1.59, 10.27, 13.1], [1.41, 4.35, 13.23], [4.57, 1.57, 13.25], [3.0, 5.92, 14.67], [3.0, 0.0, 14.67], [0.0, 8.88, 14.67], [1.43, 1.57, 16.08], [4.59, 4.35, 16.1], [4.42, 10.27, 16.24], [1.57, 7.49, 16.26], [0.0, 0.0, 17.67], [0.0, 5.92, 17.67], [3.0, 2.96, 17.67], [4.44, 7.49, 19.08], [1.59, 10.27, 19.1], [1.41, 4.35, 19.24], [4.57, 1.57, 19.26], [3.23, 5.65, 20.58], [2.97, 11.86, 20.81], [-0.37, 9.32, 20.44], [1.42, 1.47, 22.18], [4.86, 5.7, 22.52], [4.29, 10.17, 22.36], [1.65, 7.76, 24.43], [1.68, 1.06, 24.77], [4.65, 7.37, 24.89], [4.64, 4.52, 24.89], [1.68, 4.19, 24.47], [4.65, 1.23, 24.62], [4.67, 4.36, 37.19], [0.17, 2.88, 35.82], [4.67, 4.36, 34.2], [0.16, 2.88, 32.64], [4.67, 4.36, 31.02], [0.16, 2.88, 29.41], [4.66, 4.36, 27.83], [0.14, 2.89, 26.24], [4.67, 1.41, 37.19], [0.17, 11.76, 35.82], [4.67, 1.41, 34.2], [0.16, 11.76, 32.64], [4.67, 1.42, 31.04], [0.16, 11.78, 29.5], [4.66, 1.38, 27.85], [0.09, 11.43, 26.32], [4.67, 10.28, 37.19], [0.17, 8.8, 35.82], [4.67, 10.28, 34.2], [0.16, 8.8, 32.64], [4.67, 10.28, 31.12], [0.16, 8.78, 29.52], [4.66, 10.28, 28.15], [0.18, 9.08, 26.26], [4.67, 7.32, 37.19], [0.17, 5.84, 35.82], [4.67, 7.32, 34.2], [0.16, 5.84, 32.64], [4.67, 7.3, 31.06], [0.16, 5.84, 29.43], [4.66, 7.34, 27.81], [0.3, 5.91, 26.25], [1.67, 4.36, 37.19], [3.17, 2.88, 35.82], [1.66, 4.36, 34.2], [3.17, 2.88, 32.64], [1.66, 4.37, 31.02], [3.16, 2.88, 29.41], [1.66, 4.37, 27.87], [3.19, 2.88, 26.26], [1.67, 1.41, 37.19], [3.17, 11.76, 35.82], [1.66, 1.41, 34.2], [3.17, 11.76, 32.64], [1.66, 1.42, 31.03], [3.16, 11.78, 29.5], [1.66, 1.39, 27.77], [3.23, 11.42, 26.32], [1.67, 10.28, 37.19], [3.17, 8.8, 35.82], [1.66, 10.28, 34.2], [3.17, 8.8, 32.64], [1.66, 10.29, 31.11], [3.16, 8.78, 29.52], [1.66, 10.27, 28.12], [3.13, 9.07, 26.26], [1.67, 7.32, 37.19], [3.17, 5.84, 35.82], [1.66, 7.32, 34.2], [3.17, 5.84, 32.64], [1.66, 7.31, 31.06], [3.17, 5.84, 29.43], [1.66, 7.35, 27.89], [3.01, 5.92, 26.29]], "largest_force_eV_per_A": 0.048}, "notes_on_the_results": {"warnings": ["ZnAl₂Te₄'s bare levels, and so the dipole, are those of its partly filled plane, and may be far from a real surface's. So may the line-up, where the crystals hardly bond.", "The joined cell has rearranged, moving an atom of Al in ZnAl₂Te₄ by 2.6 Å, and another search could end elsewhere.", "In the joined cell, through much of the slab of ZnAl₂Te₄, some distances between neighbours have changed by about 0.5 Å beyond any strain, so it may no longer have the structure that is named."]}, "run_times": ["structure search with the learned potential PET-MAD and D3 (106 atoms): 275 s on 16 vCPUs (AMD EPYC).", "r²SCAN+rVV10 potentials and edges of a bulk crystal in our DFT code (7 atoms): 11 s on 16 vCPUs (Intel Xeon).", "HSE06 band edges of a bulk crystal in our DFT code (7 atoms): 9 s on 16 vCPUs (AMD EPYC).", "r²SCAN+rVV10 relaxation of a slab in our DFT code, 6 runs (42 to 106 atoms): 79 to 1,554 s each on 16 vCPUs (AMD EPYC).", "r²SCAN+rVV10 single point of a slab in our DFT code, 5 runs (42 to 106 atoms): 95 to 466 s each on 16 vCPUs (AMD EPYC, Intel Xeon)."]}